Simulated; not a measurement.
{"formula": "YPt3Sn", "space_group": "I4mm", "property": "electric field gradients and quadrupole couplings", "method": {"name": "r²SCAN", "program": "dft", "known_error": "These runs use's own PAW data, which differ from the ground state's."}, "notes": ["The gradients are for atoms at rest. Vzz is the tensor's principal value of largest size. A site's number counts its element's sites in the structure's order.", "Spin–orbit coupling is left out, which can move the gradients at and beside Pt and Sn. In our tests it moved some heavy elements' by next to nothing, and Bi's in Bi₂Se₃ by over half."], "caution": "Some of these results are doubtful; see the notes after them.", "structure": {"cell": {"a": 4.065, "c": 12.218}, "sites": [["Y", "2a", 0, 0, 0], ["Pt", "2a", 0, 0, 0.455], ["Pt", "4b", 0, 0.5, 0.3034], ["Sn", "2a", 0, 0, 0.6635]], "relaxed_in": "r²SCAN", "starting_structure": "a guess, made by putting other elements into a known structure and scaling its cell"}, "values": {"sites": {"Y": {"Vzz_1e21_V_per_m2": 9.5, "asymmetry": 0.0}, "Pt1": {"Vzz_1e21_V_per_m2": -14.7, "asymmetry": 0.0, "Vzz_axis": "along c (towards a neighbouring Sn)"}, "Pt2": {"Vzz_1e21_V_per_m2": 7.11, "asymmetry": 0.77, "Vzz_axis": "along c"}, "Sn": {"Vzz_1e21_V_per_m2": -17.5, "asymmetry": 0.0}}}, "ground_state": {"method": "r²SCAN", "program": "dft", "energy_above_hull_meV_per_atom": 118, "magnetic_order": "none"}, "notes_on_the_results": {"notes": ["By Löwdin's projections in the DFT code, Pt1's d orbitals hold 9.01 electrons, and dxy + dx²−y² − (dxz + dyz)/2 − dz² is +0.05, with z along the axis of Vzz; Pt2's d orbitals hold 9.06 electrons, and dxy + dx²−y² − (dxz + dyz)/2 − dz² is −0.01, with z along the axis of Vzz. These counts move charge from anions to cations, so they compare only between sites with like neighbours, and to about 0.03 electron. A positive imbalance makes Vzz more positive, but uneven p orbitals, which aren't counted, often outweigh it.", "The gradient at Pt1 and Pt2 is what is left of large parts that cancel.", "At Y and Sn, a coarser mesh of k-points may change the gradient by up to a quarter, or by 0.04 × 10²¹ V/m² where it is small.", "We haven't compared a gradient at Pt1 and Pt2 with measurement, so the known error doesn't cover it.", "The remaining notes are on the crystal's structure and ground state.", "The crystal's relaxation moved far from the starting structure."]}, "run_times": {"this_property": ["r²SCAN single point with electric field gradients (5 atoms, 4,000 k-points): 2.3 min on 4 vCPUs (Intel Xeon).", "r²SCAN single point with electric field gradients on a coarser k-mesh as a check (5 atoms, 1,944 k-points): 22 s on 4 vCPUs (Intel Xeon).", "r²SCAN single point (5 atoms, 864 k-points): 19 s on 4 vCPUs (AMD EPYC).", "Together these used 12 vCPU-minutes."]}}